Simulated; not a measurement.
{"reaction": "WF6 + Si(NH2)4 → W(NH2)F5 + SiF(NH2)3", "site": "Si(NH2)4 stands for an amino group. The surface is silicon nitride.", "what": "Exchange. It breaks W–F and Si–N, and makes W–N and Si–F.", "about": "In area-selective deposition, unwanted growth often starts at a few sites or flaws of the surface that should stay bare. This is one first reaction at such a site, of a precursor, a fragment of one, an inhibitor, a co-reactant or a by-product. The second reactant is a small molecule that stands for one site of a surface, and its other groups only cap the bonds that would go on into the solid. It's free in the gas, so it lacks the solid's stiffness, crowding and neighbouring sites, and a cap that bends round and binds can set a value or a trend. Each molecule is taken as a monomer, though some dimerise, as many of Al's do. The entropies and rates are those of two free molecules, so they don't give a chance of sticking to a surface. The reaction was listed by rule, so the same pair may react faster in another way, and its molecules may never have been made. A complex may be held by a cap, and needn't be the lowest. Formulas show which atoms were joined at the start, and no multiple bonds.", "method": {"program": "PySCF 2.15.1, in Gaussian basis sets with density fitting. Elements beyond Kr have scalar-relativistic core potentials, and lighter ones no relativity.", "search": "The learned potential OrbMol-v2 searched each molecule's shapes, conformers and spins. It sought the path from random guesses with the bonds half made, and by drawing the free molecules together, and followed each saddle down on both sides. Isomers of one complex are taken to interconvert freely.", "structures": "The lowest few forms of each molecule and the lowest path's saddles were relaxed in ωB97X-D3(BJ), in def2-TZVP with def2-SVP on C and H. So were that path's intermediates, and the reactants' complex and the deepest one where the potential binds them by over 34 kJ/mol, in one whole spin. That functional also gave the harmonic vibrations (by finite differences), the dipoles, the Mayer bond orders and the Hirshfeld charges, whose free atoms are spherical, spin-restricted Hartree–Fock ones.", "energies": "Single points on those structures in def2-TZVPD, with no counterpoise correction. ωB97M-V is the main method, and each molecule has the spin that is lowest in it. Open shells are unrestricted, and so is a singlet saddle, pair's complex or molecule with a partly filled d shell, where ωB97X-D3(BJ) finds that lower. Those states were tested for stability only in that functional, from which the others start. The d⁰ molecules of Cr, Ru and Os were tested too, unless a doubt says otherwise, but are taken as open shells only where all four functionals prefer that by 8 kJ/mol or more, since exact exchange favours it. Other singlet molecules are restricted and untested. r²SCAN has no exact exchange, and usually puts barriers too low. Spin–orbit coupling is left out, but for the levels of free O, OH and halogen atoms, which are from separate first-order PBE0 runs in our DFT code.", "CCSD(T)": "On restricted Hartree–Fock orbitals with a frozen core, in def2-TZVPP, plus MP2's change on going to def2-QZVPP. It isn't extrapolated to a complete basis. Transition metals' outer s and p shells, and the d shells of Ga to Br and In to I, are correlated in these valence bases with no counterpoise correction, which overbinds their saddles and complexes (by up to 26 kJ/mol, or 39%, in a few tests in MP2).", "thermal_terms": "Ideal gases at 1 bar, of rigid rotors with unscaled harmonic vibrations, each in one conformer. The entropy of modes under about 100 cm⁻¹ is damped by Grimme's formula. All the methods share these terms.", "rates": "Transition-state theory from the free reactants over each saddle, with Eckart's tunnelling. That is in series with their meeting, as hard spheres 5 Å across, and with the products' parting, by detailed balance with such a meeting (or for a single product, with its falling apart at kT/h). They're forward rates, in the limit of high pressure, with any complex in a steady state. An error of 10 kJ/mol changes one eightfold at 300 °C. The shared entropies' error can be tenfold too, and isn't in the spread."}, "known_errors": ["Against measurements on small molecules, ωB97M-V missed three of our five marks. Its reaction enthalpies are off by 7 kJ/mol on average (8%) in 27 cases with no transition metal, which passed, and by 20 (24%) in 14 with one, which missed. Its 16 rates of abstraction are off threefold on average, which passed. Its 12 other rates are off twentyfold, and their changes between like cases by 106%, which missed. The worst are its only two of transition metals: Ti(NMe2)4 with NH3 is ten million times too slow, for no known reason, and Fe(CO)4 with H2, which changes spin, 20,000 times too fast. Its 20 activation energies are off by 7 kJ/mol (42%), which missed. In that order CCSD(T), which lacks that Ti case, is off by 6%, 16%, elevenfold, eightfold and 21%. Four more cases have no calculated rate. Nearly all the rates are of silanes and germanes, and none is of Mo, W, Ru, Rh or Ir, nor of an exchange between centres, a silylation, an addition to an oxo or a transfer of O.", "In 47 random cases with a rate, most of them small, a separate search from other random starts gave one over ten times higher in 1 (2%), by 300,000 times, and over ten times lower in 2.", "DFT refines only the potential's lowest saddle for a stage, unless that fails. ", "No site's model was checked against a measurement on a surface. So a small difference between two sites may be chance."], "molecules": {"WF6": {"spin": "singlet", "reacting_bonds": ["W–F 1.84 Å, order 1.09"], "charges_e": ["W +0.99"], "dipole_D": 0.0, "symmetry_number": 24}, "Si(NH2)4": {"spin": "singlet", "reacting_bonds": ["Si–N 1.72 Å, order 1.18"], "charges_e": ["Si +0.46"], "dipole_D": 0.01, "symmetry_number": 4}, "W(NH2)F5": {"spin": "singlet", "reacting_bonds": ["W–N 1.93 Å, order 1.35"], "charges_e": ["W +0.92"], "dipole_D": 3.95, "symmetry_number": 2}, "SiF(NH2)3": {"spin": "singlet", "reacting_bonds": ["Si–F 1.61 Å, order 1.09"], "charges_e": ["Si +0.50"], "dipole_D": 2.21, "symmetry_number": 1}}, "reaction_enthalpy_at_298_K_kJ_mol": {"ωB97M-V": -46.3, "PW6B95-D3(BJ)": -52.9, "PBE0-D3(BJ)": -47.4, "r²SCAN-D4": -42.8, "CCSD(T)": -57.2, "range": "14.4 kJ/mol, 29% of their mean size", "signs": "agree"}, "of_which_zero_point_kJ_mol": -0.9, "reaction_entropy_at_298_K_J_mol_K": 36.6, "ωB97M-V_reaction_free_energy_at_1_bar_kJ_mol": {"100 °C": -59.8, "200 °C": -63.1, "300 °C": -66.3, "400 °C": -69.5}, "paths": [{"whole_spin": "singlet", "tries": 224, "path": "The lowest found. A lower one may exist.", "stages": [{"saddle_between": "the reactants' complex and an intermediate with both the old and the new bonds, by descents in DFT", "imaginary_mode_cm-1": "73i", "enthalpy_over_the_free_reactants_at_298_K_kJ_mol": {"ωB97M-V": 30.2, "PW6B95-D3(BJ)": 25.8, "PBE0-D3(BJ)": 34.7, "r²SCAN-D4": 30.2, "range": "8.9 kJ/mol, 29% of their mean size", "signs": "agree"}, "of_which_zero_point_kJ_mol": 12.3, "entropy_at_298_K_J_mol_K": -177.1, "parting": ["W–F 2.03 Å, order 0.59", "Si–N 1.94 Å, order 0.74"], "forming": ["W–N 2.15 Å, order 0.73", "Si–F 1.96 Å, order 0.41"], "charge_on_the_first_reactants_atoms_e": -0.14, "structure_Å": "W 0.00 0.00 0.00; F 0.30 -0.39 1.81; F 1.11 -1.46 -0.24; F -1.03 -0.70 -1.61; F 0.80 1.54 0.65; F 0.85 0.66 -1.51; F -1.56 0.98 0.14; N -2.50 -2.41 -2.86; H -3.22 -1.79 -3.20; H -1.74 -2.42 -3.52; Si -2.08 -2.30 -1.17; N -3.68 -2.16 -0.59; H -4.44 -2.50 -1.16; H -3.94 -2.14 0.38; N -1.41 -1.56 0.49; H -0.97 -2.24 1.10; H -2.15 -1.12 1.03; N -1.01 -3.63 -1.06; H -0.22 -3.71 -0.44; H -0.97 -4.29 -1.82"}], "lowest_complexes_found": [{"what": "the products' complex", "enthalpy_over_the_free_reactants_at_298_K_kJ_mol": {"ωB97M-V": -80.7, "PW6B95-D3(BJ)": -87.6, "PBE0-D3(BJ)": -87.1, "r²SCAN-D4": -80.4, "range": "7.2 kJ/mol, 9% of their mean size", "signs": "agree"}, "entropy_at_298_K_J_mol_K": -119.6, "parting": ["W–F 5.12 Å, order 0.00", "Si–N 3.55 Å, order 0.00"], "forming": ["W–N 1.90 Å, order 1.45", "Si–F 1.61 Å, order 1.09"], "charge_on_the_first_reactants_atoms_e": -0.27}, {"what": "the reactants' complex", "enthalpy_over_the_free_reactants_at_298_K_kJ_mol": {"ωB97M-V": -49.6, "PW6B95-D3(BJ)": -54.5, "PBE0-D3(BJ)": -47.1, "r²SCAN-D4": -50.9, "range": "7.4 kJ/mol, 15% of their mean size", "signs": "agree"}, "entropy_at_298_K_J_mol_K": -158.1, "parting": ["W–F 1.88 Å, order 0.95", "Si–N 1.82 Å, order 0.87"], "forming": ["W–N 2.25 Å, order 0.59", "Si–F 2.87 Å, order 0.03"], "charge_on_the_first_reactants_atoms_e": -0.27}]}], "rates": {"°C": [100, 200, 300, 400], "log10_rate_constant_cm3_per_molecule_and_s": {"ωB97M-V": [-20.0, -19.0, -18.4, -17.9], "PW6B95-D3(BJ)": [-19.4, -18.5, -18.0, -17.6], "PBE0-D3(BJ)": [-20.6, -19.5, -18.8, -18.3], "r²SCAN-D4": [-20.0, -19.0, -18.4, -17.9], "range": [1.2, 1.0, 0.8, 0.7]}, "ωB97M-V_log10_chance_per_collision": [-10.4, -9.5, -8.9, -8.5], "ωB97M-V_limited_at_300_°C_by": "a saddle", "ωB97M-V_tunnelling_factor_at_the_highest_saddle": [1.0, 1.0, 1.0, 1.0]}, "doubts": ["Some of these results are doubtful; see the notes after them."], "notes_on_the_results": {"doubts": ["In DFT the singlet path stops at an intermediate, and the rest of the way wasn't followed, so a higher saddle may have been missed."]}, "run_times": ["search over shapes, conformers and spins, with the learned potential OrbMol-v2, 4 runs (7 to 13 atoms): 21 to 51 s each on 4 vCPUs (AMD EPYC, Intel Xeon).", "ωB97X-D3(BJ) relaxations and vibrations, and single points in four functionals, in PySCF, 4 runs (7 to 13 atoms): 194 to 395 s each on 8 vCPUs (AMD EPYC).", "search for a reaction's path, with the learned potential OrbMol-v2, 2 runs (20 atoms): 860 to 1,272 s each on 16 vCPUs (AMD EPYC).", "ωB97X-D3(BJ) saddle search and vibrations, and single points in four functionals, in PySCF (20 atoms): 10,329 s on 32 vCPUs (AMD EPYC).", "ωB97X-D3(BJ) relaxation of a complex, its vibrations, and single points in four functionals, in PySCF, 2 runs (20 atoms): 1,342 to 2,184 s each on 32 vCPUs (AMD EPYC, Intel Xeon).", "CCSD(T) in a triple-zeta basis, and MP2 in that and a quadruple-zeta one, in PySCF, 2 runs (7 to 9 atoms): 630 to 1,198 s each on 16 vCPUs (AMD EPYC).", "CCSD(T) in a triple-zeta basis, and MP2 in that and a quadruple-zeta one, in PySCF, 2 runs (11 to 13 atoms): 344 to 657 s each on 8 vCPUs (AMD EPYC, Intel Xeon)."]}